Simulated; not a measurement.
{"reaction": "Al(CH3)3 + CH3OH → Al(CH3O)(CH3)2 + CH4", "what": "Protolysis in the gas: the CH3O of CH3OH takes the place of CH3 on Al, and that leaves with its H.", "about": "One reaction of two uncharged molecules in the gas. The first is a precursor for atomic layer or chemical vapour deposition, a fragment of one or the product of its earlier exchanges, and the other a co-reactant, etchant, by-product or radical that it may meet. Such reactions run where doses overlap, and are only analogues of those on a surface. The reaction was listed by rule, so the same pair may react faster in another way, and its molecules may never have been made. Each is taken as a monomer, though some, such as BH3 and many of Al's, dimerise. Formulas show which atoms are joined, and no multiple bonds.", "method": {"program": "PySCF 2.15.1, in Gaussian basis sets with density fitting. Elements beyond Kr have scalar-relativistic core potentials, and lighter ones no relativity.", "search": "The learned potential OrbMol-v2 searched each molecule's shapes, conformers and spins. It sought the path from random guesses with the bonds half made, and by drawing the free molecules together, and followed each saddle down on both sides. Isomers of one complex are taken to interconvert freely.", "structures": "The lowest few forms of each molecule and the lowest path's saddles were relaxed in ωB97X-D3(BJ), in def2-TZVP with def2-SVP on C and H. So were that path's intermediates, and the reactants' complex and the deepest one where the potential binds them by over 34 kJ/mol, in one whole spin. That functional also gave the harmonic vibrations (by finite differences), the dipoles, the Mayer bond orders and the Hirshfeld charges, whose free atoms are spherical, spin-restricted Hartree–Fock ones.", "energies": "Single points on those structures in def2-TZVPD, with no counterpoise correction. ωB97M-V is the main method, and each molecule has the spin that is lowest in it. Open shells are unrestricted, and so is a singlet saddle, pair's complex or molecule with a partly filled d shell, where ωB97X-D3(BJ) finds that lower. Those states were tested for stability only in that functional, from which the others start. The d⁰ molecules of Cr, Ru and Os were tested too, unless a doubt says otherwise, but are taken as open shells only where all four functionals prefer that by 8 kJ/mol or more, since exact exchange favours it. Other singlet molecules are restricted and untested. r²SCAN has no exact exchange, and usually puts barriers too low. Spin–orbit coupling is left out, but for the levels of free O, OH and halogen atoms, which are from separate first-order PBE0 runs in our DFT code.", "CCSD(T)": "On restricted Hartree–Fock orbitals with a frozen core, in def2-TZVPP, plus MP2's change on going to def2-QZVPP. It isn't extrapolated to a complete basis. Transition metals' outer s and p shells, and the d shells of Ga to Br and In to I, are correlated in these valence bases with no counterpoise correction, which overbinds their saddles and complexes (by up to 26 kJ/mol, or 39%, in a few tests in MP2).", "thermal_terms": "Ideal gases at 1 bar, of rigid rotors with unscaled harmonic vibrations, each in one conformer. The entropy of modes under about 100 cm⁻¹ is damped by Grimme's formula. All the methods share these terms.", "rates": "Transition-state theory from the free reactants over each saddle, with Eckart's tunnelling. That is in series with their meeting, as hard spheres 5 Å across, and with the products' parting, by detailed balance with such a meeting (or for a single product, with its falling apart at kT/h). They're forward rates, in the limit of high pressure, with any complex in a steady state. An error of 10 kJ/mol changes one eightfold at 300 °C. The shared entropies' error can be tenfold too, and isn't in the spread."}, "known_errors": ["Against measurements on small molecules, ωB97M-V missed three of our five marks. Its reaction enthalpies are off by 7 kJ/mol on average (8%) in 27 cases with no transition metal, which passed, and by 20 (24%) in 14 with one, which missed. Its 16 rates of abstraction are off threefold on average, which passed. Its 12 other rates are off twentyfold, and their changes between like cases by 106%, which missed. The worst are its only two of transition metals: Ti(NMe2)4 with NH3 is ten million times too slow, for no known reason, and Fe(CO)4 with H2, which changes spin, 20,000 times too fast. Its 20 activation energies are off by 7 kJ/mol (42%), which missed. In that order CCSD(T), which lacks that Ti case, is off by 6%, 16%, elevenfold, eightfold and 21%. Four more cases have no calculated rate. Nearly all the rates are of silanes and germanes, and none is of Mo, W, Ru, Rh or Ir, nor of an exchange between centres, a silylation, an addition to an oxo or a transfer of O.", "In 47 random cases with a rate, most of them small, a separate search from other random starts gave one over ten times higher in 1 (2%), by 300,000 times, and over ten times lower in 2.", "DFT refines only the potential's lowest saddle for a stage, unless that fails. "], "molecules": {"Al(CH3)3": {"spin": "singlet", "reacting_bonds": ["Al–C 1.96 Å, order 1.05"], "dipole_D": 0.01, "symmetry_number": 6}, "CH3OH": {"spin": "singlet", "reacting_bonds": ["H–O 0.96 Å, order 0.98"], "dipole_D": 1.78, "symmetry_number": 1}, "Al(CH3O)(CH3)2": {"spin": "singlet", "reacting_bonds": ["Al–O 1.70 Å, order 1.14"], "charges_e": ["Al +0.62"], "dipole_D": 1.07, "symmetry_number": 1}, "CH4": {"spin": "singlet", "reacting_bonds": ["H–C 1.10 Å, order 1.00"], "dipole_D": 0.0, "symmetry_number": 12}}, "reaction_enthalpy_at_298_K_kJ_mol": {"ωB97M-V": -145.6, "PW6B95-D3(BJ)": -147.9, "PBE0-D3(BJ)": -139.8, "r²SCAN-D4": -150.0, "CCSD(T)": -147.7, "range": "10.2 kJ/mol, 7% of their mean size", "signs": "agree"}, "of_which_zero_point_kJ_mol": 1.9, "reaction_entropy_at_298_K_J_mol_K": -19.8, "ωB97M-V_reaction_free_energy_at_1_bar_kJ_mol": {"100 °C": -138.1, "200 °C": -136.0, "300 °C": -133.7, "400 °C": -131.4}, "paths": [{"whole_spin": "singlet", "tries": 128, "path": "The lowest found. A lower one may exist.", "stages": [{"saddle_between": "the reactants' complex and the products' complex, by descents on the potential, whose saddle is like this one", "imaginary_mode_cm-1": "1239i", "enthalpy_over_the_free_reactants_at_298_K_kJ_mol": {"ωB97M-V": -21.6, "PW6B95-D3(BJ)": -20.4, "PBE0-D3(BJ)": -29.2, "r²SCAN-D4": -40.3, "CCSD(T)": -19.8, "range": "20.5 kJ/mol, 78% of their mean size", "signs": "agree"}, "of_which_zero_point_kJ_mol": -1.9, "entropy_at_298_K_J_mol_K": -160.7, "parting": ["Al–C 2.14 Å, order 0.66", "H–O 1.18 Å, order 0.49"], "forming": ["Al–O 1.89 Å, order 0.59", "H–C 1.49 Å, order 0.37"], "other_bonds_between_the_two": ["Al–H 1.80 Å, order 0.13"], "charge_on_the_first_reactants_atoms_e": -0.03, "structure_Å": "Al 0.00 0.00 0.00; C 1.05 1.63 -0.21; H 1.37 1.78 -1.26; H 0.51 2.54 0.09; H 1.98 1.59 0.39; C 0.73 -1.79 -0.25; H -0.03 -2.57 -0.09; H 1.56 -1.99 0.46; H 1.14 -1.92 -1.26; C -1.17 0.08 1.78; H -0.18 0.04 2.28; H -1.65 0.98 2.19; H -1.71 -0.81 2.15; C -2.17 1.40 -1.35; H -1.57 1.63 -2.25; H -3.22 1.30 -1.65; H -2.07 2.25 -0.65; O -1.71 0.19 -0.77; H -1.75 0.18 0.42"}], "lowest_complexes_found": [{"what": "the reactants' complex", "enthalpy_over_the_free_reactants_at_298_K_kJ_mol": {"ωB97M-V": -79.3, "PW6B95-D3(BJ)": -75.8, "PBE0-D3(BJ)": -75.8, "r²SCAN-D4": -80.8, "range": "5.0 kJ/mol, 6% of their mean size", "signs": "agree"}, "entropy_at_298_K_J_mol_K": -150.3, "parting": ["Al–C 1.97 Å, order 1.03", "H–O 0.97 Å, order 0.94"], "forming": ["Al–O 2.02 Å, order 0.41", "H–C 2.90 Å, order 0.00"], "charge_on_the_first_reactants_atoms_e": -0.3}]}], "rates": {"°C": [100, 200, 300, 400], "log10_rate_constant_cm3_per_molecule_and_s": {"ωB97M-V": [-11.8, -12.2, -12.4, -12.5], "PW6B95-D3(BJ)": [-11.9, -12.3, -12.5, -12.6], "PBE0-D3(BJ)": [-10.7, -11.4, -11.7, -12.0], "r²SCAN-D4": [-9.6, -10.2, -10.7, -11.1], "CCSD(T)": [-12.0, -12.4, -12.6, -12.7], "range": [2.4, 2.2, 1.9, 1.6]}, "ωB97M-V_log10_chance_per_collision": [-2.4, -2.9, -3.2, -3.3], "ωB97M-V_limited_at_300_°C_by": "a saddle", "ωB97M-V_tunnelling_factor_at_the_highest_saddle": [1.0, 1.0, 1.0, 1.0]}, "doubts": ["Some of these results are doubtful; see the notes after them."], "notes_on_the_results": {"doubts": ["Its highest saddle lies below the free reactants in electronic energy, where transition-state theory overstates the rate. No barrier was sought on the way into the complex before it."]}, "run_times": ["search over shapes, conformers and spins, with the learned potential OrbMol-v2, 4 runs (5 to 14 atoms): 9 to 43 s each on 4 vCPUs (AMD EPYC, Intel Xeon).", "ωB97X-D3(BJ) relaxations and vibrations, and single points in four functionals, in PySCF, 3 runs (5 to 13 atoms): 15 to 320 s each on 4 vCPUs (AMD EPYC).", "ωB97X-D3(BJ) relaxations and vibrations, and single points in four functionals, in PySCF (14 atoms): 233 s on 8 vCPUs (AMD EPYC).", "search for a reaction's path, with the learned potential OrbMol-v2, 2 runs (19 atoms): 292 to 461 s each on 16 vCPUs (AMD EPYC, Intel Xeon).", "ωB97X-D3(BJ) saddle search and vibrations, and single points in four functionals, in PySCF (19 atoms): 510 s on 8 vCPUs (AMD EPYC).", "ωB97X-D3(BJ) relaxation of a complex, its vibrations, and single points in four functionals, in PySCF (19 atoms): 506 s on 8 vCPUs (AMD EPYC).", "CCSD(T) in a triple-zeta basis, and MP2 in that and a quadruple-zeta one, in PySCF (19 atoms): 1,348 s on 16 vCPUs (AMD EPYC).", "CCSD(T) in a triple-zeta basis, and MP2 in that and a quadruple-zeta one, in PySCF, 2 runs (13 to 14 atoms): 398 to 922 s each on 8 vCPUs (AMD EPYC).", "CCSD(T) in a triple-zeta basis, and MP2 in that and a quadruple-zeta one, in PySCF, 2 runs (5 to 6 atoms): 7 to 21 s each on 4 vCPUs (AMD EPYC)."]}